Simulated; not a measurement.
{"property": "segregation of a dopant, solute or vacancy to a planar fault", "host": "ZnSe", "host_structure": "zinc-blende", "fault": "coherent twin boundary on (1 1 1)", "guest": "N on a site of Se, at a charge of −1", "series": ["Guests on sites of Se at the coherent twin boundary on (1 1 1) in zinc-blende ZnSe"], "definition": "A segregation energy is that of the cell with the guest at a site, less that with it at the reference, 7.8 Å from the fault's middle. A negative one means that the fault binds the guest. The twin is a rotated one, which keeps the crystal's polarity. The cell has a uniform background of opposite charge, and no free carriers. The record is for this charge alone, which needn't be the stable one. The fault is polar: in r²SCAN an electron's potential energy steps by +0.006 eV across it, as the height rises towards the cation face. So a negative guest lies 0.006 eV higher anywhere above the fault, until free carriers screen the step. Its energies are shifted to count from the crystal on the other side, with the repeated cell's own field taken out. Every method takes r²SCAN's step, so they agree more than they otherwise would.", "method": "r²SCAN, with plane waves and PAW, in a fixed periodic cell of 240 sites, in which the faults lie 16 Å apart and the guest 13.9 Å from its images. The learned potential PET-MAD, which knows no charge, relaxed 20 starts, with the guest or its neighbours pushed off each site. r²SCAN relaxed every atom, from each ideal site, shaken and without symmetry. The plane waves faded out smoothly about a cutoff of 510 eV, with Gaussian smearing of 0.01 eV, and energies are taken to zero width. The k-mesh was 2×2×1, shifted off Γ. The DFT code's search for lower electronic states ran on each final structure, and included magnetic ones. HSE06 and PBEsol repeated the main sites as single points on r²SCAN's structures, at 480 and 480 eV. The structures were scaled by 0.994 for PBEsol, which brings the pure host to that functional's own volume. There is no spin–orbit coupling, and no vibration or temperature. Neighbours are listed out to 2.99 Å, or to 1.22 times the nearest one's distance if that is more.", "known_errors": "No segregation energy has been checked against a measurement. Wider or longer cells moved ten guests' energies by 0.003 eV (3%) on average, and at most by 0.019. A search with about three times the starts, and harder shakes, changed one of 32 cases drawn at random by over 0.01 eV: an interstitial H, by 0.08. None of those guests had a lone pair.", "segregation_energy_on_the_site_nearest_the_fault's_middle_eV": {"r2SCAN": 0.026, "HSE06": 0.018, "PBEsol": 0.025}, "agreement": "The methods agree on the sign. They span 0.008, or 35% of their mean size.", "lowest_site_near_the_fault": {"height_ang": 4.5, "segregation_energy_eV": {"r2SCAN": 0.008, "HSE06": 0.008, "PBEsol": 0.007}}, "sites": [{"height_ang": 1.23, "segregation_energy_eV": {"r2SCAN": 0.026, "HSE06": 0.018, "PBEsol": 0.025}, "r2SCAN": {"without_the_guest": {"stacking": "hexagonal", "neighbours_ang": "3 Zn at 2.454, 1 Zn at 2.459", "bader_charge_e": -0.84}, "neighbours_ang": "4 Zn at 1.962", "move_off_the_site_ang": 0.0, "bader_charge_e": -1.48, "gap_on_a_mesh_that_misses_the_band_edges_eV": 2.31}}, {"height_ang": -2.05, "segregation_energy_eV": {"r2SCAN": 0.014, "HSE06": 0.012, "PBEsol": 0.015}, "r2SCAN": {"without_the_guest": {"stacking": "cubic", "neighbours_ang": "4 Zn at 2.455", "bader_charge_e": -0.84}, "neighbours_ang": "4 Zn at 1.962", "move_off_the_site_ang": 0.01, "bader_charge_e": -1.48, "gap_on_a_mesh_that_misses_the_band_edges_eV": 2.32}}, {"height_ang": 4.5, "segregation_energy_eV": {"r2SCAN": 0.008, "HSE06": 0.008, "PBEsol": 0.007}, "r2SCAN": {"without_the_guest": {"stacking": "cubic", "neighbours_ang": "4 Zn at 2.454", "bader_charge_e": -0.84}, "neighbours_ang": "4 Zn at 1.961", "move_off_the_site_ang": 0.0, "bader_charge_e": -1.47, "gap_on_a_mesh_that_misses_the_band_edges_eV": 2.32}}, {"height_ang": -5.32, "segregation_energy_eV": {"r2SCAN": 0.0}, "r2SCAN": {"without_the_guest": {"stacking": "cubic", "neighbours_ang": "4 Zn at 2.454", "bader_charge_e": -0.84}, "neighbours_ang": "4 Zn at 1.961", "move_off_the_site_ang": 0.0, "bader_charge_e": -1.47, "gap_on_a_mesh_that_misses_the_band_edges_eV": 2.32}}, {"height_ang": 7.77, "role": "the reference", "stands_at_eV": 0.006, "r2SCAN": {"without_the_guest": {"stacking": "cubic", "neighbours_ang": "4 Zn at 2.454", "bader_charge_e": -0.84}, "neighbours_ang": "4 Zn at 1.961", "move_off_the_site_ang": 0.0, "bader_charge_e": -1.47, "gap_on_a_mesh_that_misses_the_band_edges_eV": 2.33}}], "clean_fault_r2SCAN": {"energy_mJ_per_m2": 9.2, "expansion_along_the_normal_ang": 0.012, "volume_for_each_site_ang3": 22.76}, "perfect_crystal_r2SCAN": {"space_group": "F-43m (216)", "unstrained_cell_to_which_the_indices_refer": {"a_ang": 5.667, "b_ang": 5.667, "c_ang": 5.667, "alpha": 90.0, "beta": 90.0, "gamma": 90.0}, "bulk_modulus_at_fixed_shape_and_sites_GPa": 65, "unstrained_gap_eV": 1.88}, "structures_r2SCAN": {"about": "The atoms are those nearest the guest, in Å from it, with z along the fault's normal.", "cell_ang": [[12.021, -6.94, 0.0], [0.0, 13.88, 0.0], [0.0, 0.0, 32.739]], "at_a_height_of_1.23_ang": ["N 0.000 0.000 0.000", "Zn 1.604 0.926 0.649", "Zn 0.000 -1.852 0.649", "Zn -1.604 0.926 0.649", "Zn 0.000 0.000 -1.963", "Se 1.965 1.135 3.170", "Se 0.000 -2.269 3.170", "Se -1.965 1.135 3.170", "Se 1.940 1.121 -3.195", "Se 0.000 -2.240 -3.195", "Se -1.941 1.121 -3.195", "Se 3.908 0.010 0.018", "Se -1.946 -3.390 0.018", "Se 1.946 -3.390 0.018", "Se -3.908 0.011 0.018", "Se 1.963 3.380 0.019", "Se -1.963 3.380 0.018"], "at_the_reference": ["N 0.000 0.000 0.000", "Zn 0.000 -0.001 -1.960", "Zn 1.605 0.926 0.647", "Zn 0.000 -1.852 0.647", "Zn -1.604 0.926 0.647", "Se -1.938 -1.119 -3.188", "Se 1.938 -1.119 -3.188", "Se 0.000 2.237 -3.188", "Se -1.964 1.134 3.168", "Se 1.966 1.134 3.168", "Se 0.001 -2.269 3.168", "Se -3.908 0.014 0.017", "Se -1.967 3.377 0.017", "Se 1.968 3.377 0.017", "Se 3.909 0.015 0.017", "Se -1.941 -3.393 0.016", "Se 1.942 -3.393 0.017"]}, "run_times": ["r²SCAN relaxation of the perfect crystal, in the DFT code (2 atoms): 9 s on 8 vCPUs (AMD EPYC).", "r²SCAN relaxation of a fault, with single points of it and of the perfect crystal, in the DFT code, 2 runs (20 to 44 atoms): 309 to 900 s each on 16 vCPUs (Intel Xeon).", "a search of a guest's sites and forms on the learned potential PET-MAD (240 atoms): 145 s on 16 vCPUs (AMD EPYC).", "r²SCAN runs of the wide cell without a guest, in the DFT code, 2 runs (240 atoms): 90 to 770 s each on 16 vCPUs (Intel Xeon, Intel Xeon 6975P-C).", "r²SCAN relaxation and single point of a guest at one site, in the DFT code, 5 runs (240 atoms): 1,661 to 2,093 s each on 16 vCPUs (AMD EPYC, Intel Xeon).", "HSE06 single points on r²SCAN's structures, in the DFT code (240 atoms): 243 s on one H100.", "PBEsol search for the perfect crystal's volume, in the DFT code (2 atoms): 4 s on 8 vCPUs (AMD EPYC).", "PBEsol single points on r²SCAN's structures, in the DFT code, 2 runs (240 atoms): 405 to 461 s each on 32 vCPUs (AMD EPYC 9755, Intel Xeon).", "PBEsol single points on r²SCAN's structures, in the DFT code, 2 runs (240 atoms): 18 s each on one H100."]}